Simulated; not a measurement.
{"material": "P4/mmm NbRu(101) on P6₃/mmc AgAlO₂(10-10)", "family": "metals on semiconductors and insulators", "design": {"substrate": "AgAlO2", "film": "NbRu", "fit": 1}, "method": "One abrupt interface between two stoichiometric slabs in vacuum, at 0 K, with the film strained to the substrate. Indices are on the axes of each space group's standard setting. Each crystal was relaxed beforehand in r²SCAN+rVV10 in VASP. The learned potential PET-MAD ranked its faces and endings, and with D3 chose the arrangement, and but for magnetic metals and some other magnets set the film's thinning and inner displacements and each slab's far face, which DFT holds as they are. r²SCAN+rVV10 in our DFT code (PAW, 480 eV, dipole correction) relaxed up to 6 Å on each side of the interface, and the same atoms of each slab alone, for up to three pairs of endings. The values are those of the pair with the highest work of separation less the cost of its two cuts, which is the potential's less what the bare slabs gain in DFT. Band edges are those of the unstrained bulk crystals in HSE06, plus any spin–orbit shift from r²SCAN in VASP, lined up by the atoms' potentials in each slab's middle, and followed to the interface along any field there.", "check_against_measurements": {"summary": "The barriers were compared with published measurements on 249 pairs, whatever face was measured and with a pair's two barriers related by its measured gap, and were 0.45 eV off for electrons and 0.53 for holes (root mean square), with the largest misses on wide gaps. Their differences between two substrates under one metal beat predicting none, though for electrons only narrowly without the gaps of over 5 eV, but those between two metals on one substrate didn't: they were 0.44 eV off against 0.38, though 70% of those measured at 0.2 eV or more had the right sign. The works were compared with those of 62 pairs, mostly from liquid drops on ceramics or glass and then raised by 28% (the median by which the solid metals' calculated surface energies exceed their liquids' measured surface tensions), and were 0.76 J/m² too high on average, most of all on nitrides, SiC and diamond, and their differences were worse than predicting none (1.04 against 0.54 J/m²). The dipole is unchecked. Where two metals' barriers were calculated to differ by 0.65 eV or more, the measured difference was typically a third of that, so a ranking of metals is the calculation's, and may not hold in real contacts. The 25 electron barriers that were calculated at 0.6 eV or less, with 1.5 eV or more for holes, were 0.5 eV too low on average. About a fifth of the library was added after this comparison: most of its magnets, ordered alloys and semimetals, every crystal of over 24 atoms, and those with Pr, Nd or a noble gas. Eleven electron barriers with those metals, seven of them Cr's, were then 0.77 eV off, or 0.43 without Cr on BN, which was 2.2 eV too low. Three more were stopped unfinished.", "properties": {"electron barrier": {"bar": "missed, with an error in a change of substrate of 0.63 eV, against a bar of 0.40 and 1.31 for predicting no change", "least_change_taken_as_resolved": "0.65 eV"}, "hole barrier": {"bar": "missed, with an error in a change of substrate of 0.80 eV, against a bar of 0.40 and 1.71 for predicting no change", "least_change_taken_as_resolved": "0.8 eV"}}, "failed": {"a barrier's change between two metals on one substrate": "an error of 0.44 eV, against a bar of 0.40 and 0.38 for predicting no change", "work of separation": "an error in a change of 1.04 J/m², against a bar of 0.45 and 0.54 for predicting no change"}}, "known_limit": "Against measurements of liquid metals on crystals with a gap, this method's works of separation did worse than predicting no change. They are those of ideal, clean faces, and can be many times the measured ones, above all on diamond, SiC and nitrides.", "warnings": ["Nothing tests how far the two crystals would react in time, or whether this interface could be grown. Other faces, endings or oxygen contents can give very different values."], "caution": "Some of these results are doubtful; see the notes after them.", "substrate": {"formula": "AgAlO2", "space_group": "P6_3/mmc", "lattice_lengths_A": [2.869, 2.869, 12.224], "face": "(10-10)", "cells_in_the_ending": 1, "outer_planes_before_relaxing": "AgO₂, Al₂ at 0.8 Å, AgO₂ at 1.7 Å, AgO₂ at 2.5 Å", "on_the_relaxed_bare_face": "each element's outermost atom lies at a depth of 0.0 Å for Ag, 0.2 Å for O and 1.0 Å for Al", "hse06_gap_eV": 2.88, "r2scan_rvv10_gap_without_spin_orbit_coupling_eV": 1.92, "spin_orbit_coupling_included": true, "bare_ionisation_energy_eV": 6.54, "bare_electron_affinity_eV": 3.66}, "film": {"formula": "NbRu", "space_group": "P4/mmm", "lattice_lengths_A": [3.039, 3.039, 3.399], "face": "(101)", "cells_in_the_ending": 1, "outer_planes_before_relaxing": "NbRu, NbRu at 2.3 Å", "on_the_relaxed_bare_face": "each element's outermost atom lies at a depth of 0.0 Å for Nb and 0.2 Å for Ru", "note": "The lattice lengths are the unstrained crystal's, and the bare levels the strained film's.", "bare_work_function_eV": 4.46}, "fit": "5 cells of NbRu(101) on 2 of AgAlO₂(10-10), with [11-1] along [1-210], in 70.1 Å² and 188 atoms; the film is strained by +4.8% and −3.4% in the plane and −0.6% along its normal", "values": {"electron_barrier_eV": 1.02, "hole_barrier_eV": 1.86, "work_of_separation_J_per_m2": 2.3, "shortest_distance_across_A": 1.93, "interface_dipole_eV": -0.22}, "standard_errors": {}, "definitions": {"electron_barrier_eV": "The substrate's conduction edge less the Fermi level.", "hole_barrier_eV": "The Fermi level less the substrate's valence edge.", "work_of_separation_J_per_m2": "The energy to part the interface into two relaxed slabs, with the film still strained.", "shortest_distance_across_A": "The shortest distance between an atom of the substrate and one of the film.", "interface_dipole_eV": "How far joining raises the film's levels against the substrate's, from where a common vacuum level puts them."}, "search": ["the learned potential PET-MAD, with D3's dispersion, relaxed 32 placings, and has a work of separation of 2.59 J/m² for this one", "AgAlO₂ ends, before relaxing and in one cell of its face, in AgO₂, Al₂ at 0.8 Å, AgO₂ at 1.7 Å, AgO₂ at 2.5 Å", "NbRu ends, before relaxing and in one cell of its face, in NbRu, NbRu at 2.3 Å"], "other_endings": [], "bonding": "shortest distance across 1.93 Å (Nb–O, the film's atom first); contacts within 1.17 times their covalent radii and 0.7 Å of both atoms' shortest: Nb–O 4.3 per nm² at 1.93–2.12 Å, Ru–O 2.9 per nm² at 2.13–2.30 Å, Nb–Ag 5.7 per nm² at 2.77–2.89 Å, Ru–Ag 8.6 per nm² at 2.77–3.05 Å", "structure": {"cell_A": [[-5.738, 0.0, 0.0], [-2.869, -12.224, 0.0], [0.0, 0.0, 46.08]], "symbols": "Ag O O Al Al Ag O O Ag O O Al Al Ag O O Ag O O Al Al Ag O O Ag O O Al Al Ag O O Ag O O Al Al Ag O O Ag O O Al Al Ag O O Ag O O Al Al Ag O O Ag O O Al Al Ag O O Ag O O Al Al Ag O O Ag O O Al Al Ag O O Ag O O Al Al Ag O O Ag O O Al Al Ag O O Ag O O Al Al Ag O O Ag O O Al Al Ag O O Ag O O Al Al Ag O O Ag O O Al Al Ag O O Nb Ru Nb Ru Nb Ru Nb Ru Nb Ru Nb Ru Nb Ru Nb Ru Nb Ru Nb Ru Nb Ru Nb Ru Nb Ru Nb Ru Nb Ru Nb Ru Nb Ru Nb Ru Nb Ru Nb Ru Nb Ru Nb Ru Nb Ru Nb Ru Nb Ru Nb Ru Nb Ru Nb Ru Nb Ru Nb Ru", "substrate_atoms": 128, "positions_from_the_learned_potential_A": [[-5.74, -9.17, 6.74], [-5.74, -11.28, 6.93], [-5.74, -7.07, 6.93], [-4.3, -12.01, 7.76], [-4.3, -6.33, 7.76], [-2.87, -3.06, 8.47], [-2.87, -0.93, 8.47], [-2.87, -5.18, 8.46], [-4.3, -9.17, 9.34], [-4.3, -11.27, 9.45], [-4.3, -7.07, 9.45], [-2.87, -0.02, 10.22], [-5.74, -6.09, 10.21], [-4.3, -3.06, 11.0], [-4.3, -0.97, 11.03], [-4.3, -5.14, 11.03], [-5.74, -9.17, 11.85], [-5.74, -11.28, 11.87], [-5.74, -7.05, 11.87], [-1.43, 0.0, 12.69], [-4.3, -6.11, 12.69], [-2.87, -3.06, 13.52], [-2.87, -0.95, 13.52], [-2.87, -5.16, 13.52], [-4.3, -9.17, 14.35], [-4.3, -11.27, 14.35], [-4.3, -7.07, 14.35], [-2.87, 0.0, 15.18], [-5.74, -6.11, 15.18], [-4.3, -3.06, 16.01], [-4.3, -0.95, 16.01], [-4.3, -5.16, 16.01], [-5.74, -9.17, 16.83], [-5.74, -11.27, 16.83], [-5.74, -7.07, 16.83], [-1.43, 0.0, 17.66], [-4.3, -6.11, 17.66], [-2.87, -3.06, 18.49], [-2.87, -0.95, 18.49], [-2.87, -5.16, 18.49], [-4.3, -9.17, 19.32], [-4.3, -11.27, 19.32], [-4.3, -7.07, 19.32], [-2.87, 0.0, 20.15], [-5.74, -6.11, 20.15], [-4.29, -3.06, 21.01], [-4.3, -0.97, 20.98], [-4.31, -5.15, 21.02], [-5.74, -9.18, 21.93], [-5.73, -11.28, 21.78], [-5.74, -7.07, 21.78], [-4.3, -12.17, 22.59], [-4.32, -6.19, 22.61], [-2.8, -3.08, 23.53], [-2.86, -0.92, 23.48], [-2.87, -5.24, 23.55], [-4.47, -9.19, 25.77], [-4.3, -11.1, 24.2], [-4.31, -7.33, 24.18], [-5.75, -12.03, 24.95], [-5.75, -6.45, 25.01], [-4.06, -2.82, 25.99], [-4.31, -0.45, 25.99], [-4.31, -5.72, 25.98], [-2.87, -9.17, 6.74], [-2.87, -11.28, 6.93], [-2.87, -7.07, 6.93], [-7.17, -12.01, 7.76], [-7.17, -6.33, 7.76], [-5.74, -3.06, 8.47], [-5.74, -0.93, 8.47], [-5.74, -5.18, 8.46], [-7.17, -9.17, 9.34], [-7.17, -11.27, 9.45], [-7.17, -7.07, 9.45], [-5.74, -0.02, 10.22], [-2.87, -6.09, 10.21], [-1.43, -3.06, 11.0], [-1.44, -0.97, 11.03], [-1.43, -5.14, 11.03], [-2.87, -9.17, 11.85], [-2.87, -11.28, 11.87], [-2.87, -7.05, 11.87], [-4.3, 0.0, 12.69], [-7.17, -6.11, 12.69], [-5.74, -3.06, 13.52], [-5.74, -0.95, 13.52], [-5.74, -5.16, 13.52], [-7.17, -9.17, 14.35], [-7.17, -11.27, 14.35], [-7.17, -7.07, 14.35], [-5.74, 0.0, 15.18], [-2.87, -6.11, 15.18], [-1.43, -3.06, 16.01], [-1.43, -0.95, 16.01], [-1.43, -5.16, 16.01], [-2.87, -9.17, 16.83], [-2.87, -11.27, 16.83], [-2.87, -7.07, 16.83], [-4.3, 0.0, 17.66], [-7.17, -6.11, 17.66], [-5.74, -3.06, 18.49], [-5.74, -0.95, 18.49], [-5.74, -5.16, 18.49], [-7.17, -9.17, 19.32], [-7.17, -11.27, 19.32], [-7.17, -7.07, 19.32], [-5.74, 0.0, 20.15], [-2.87, -6.11, 20.15], [-1.41, -3.06, 21.01], [-1.43, -0.97, 20.99], [-1.44, -5.15, 21.01], [-2.87, -9.17, 21.92], [-2.87, -11.27, 21.77], [-2.88, -7.07, 21.79], [-7.17, -12.17, 22.57], [-7.17, -6.18, 22.61], [-5.67, -3.09, 23.57], [-5.73, -0.92, 23.47], [-5.75, -5.26, 23.57], [-7.35, -9.33, 25.66], [-7.17, -11.09, 24.15], [-7.19, -7.27, 24.18], [-2.84, -12.03, 24.95], [-2.9, -6.43, 24.96], [-1.22, -3.27, 26.02], [-1.41, -0.5, 25.94], [-1.52, -6.18, 26.34], [-6.53, -7.26, 39.34], [-3.68, -7.29, 39.1], [-4.49, -6.06, 37.03], [-5.73, -8.48, 37.2], [-6.17, -6.95, 34.81], [-3.3, -6.95, 34.81], [-3.79, -5.28, 32.67], [-4.85, -7.74, 32.43], [-5.73, -6.48, 30.27], [-2.87, -6.43, 30.26], [-3.82, -5.15, 27.81], [-4.71, -7.64, 28.24], [-4.81, -9.71, 39.34], [-7.7, -9.74, 39.1], [-2.77, -8.51, 37.03], [-4.01, -10.93, 37.2], [-4.45, -9.4, 34.81], [-7.32, -9.4, 34.81], [-2.05, -7.68, 32.64], [-3.11, -10.18, 32.4], [-3.96, -8.89, 30.27], [-6.9, -8.88, 30.25], [-1.96, -7.56, 27.89], [-3.12, -10.1, 28.18], [-3.09, -12.15, 39.34], [-5.98, -12.18, 39.1], [-6.79, -10.95, 37.03], [-5.15, -1.15, 37.2], [-8.47, -11.84, 34.81], [-5.6, -11.84, 34.81], [-6.08, -10.1, 32.62], [-4.3, -0.38, 32.47], [-8.06, -11.43, 30.2], [-5.14, -11.3, 30.31], [-5.99, -10.0, 28.08], [-3.94, -0.13, 28.06], [-4.24, -2.37, 39.34], [-1.39, -2.4, 39.1], [-2.2, -1.17, 37.03], [-3.43, -3.6, 37.2], [-3.88, -2.06, 34.81], [-1.01, -2.06, 34.81], [-1.5, -0.3, 32.68], [-2.6, -2.86, 32.48], [-3.43, -1.5, 30.35], [-0.67, -1.56, 30.45], [-1.43, -0.32, 27.85], [-2.6, -2.78, 28.38], [-2.52, -4.82, 39.34], [-5.4, -4.85, 39.1], [-6.21, -3.62, 37.03], [-1.71, -6.04, 37.2], [-2.16, -4.51, 34.81], [-5.03, -4.51, 34.81], [-5.52, -2.79, 32.69], [-6.58, -5.3, 32.45], [-1.79, -4.06, 30.36], [-4.64, -4.01, 30.36], [-5.45, -2.64, 28.36], [-6.45, -5.11, 28.26]], "relaxed_positions_A": [[-5.74, -9.17, 6.74], [-5.74, -11.28, 6.93], [-5.74, -7.07, 6.93], [-4.3, -12.01, 7.76], [-4.3, -6.33, 7.76], [-2.87, -3.06, 8.47], [-2.87, -0.93, 8.47], [-2.87, -5.18, 8.46], [-4.3, -9.17, 9.34], [-4.3, -11.27, 9.45], [-4.3, -7.07, 9.45], [-2.87, -0.02, 10.22], [-5.74, -6.09, 10.21], [-4.3, -3.06, 11.0], [-4.3, -0.97, 11.03], [-4.3, -5.14, 11.03], [-5.74, -9.17, 11.85], [-5.74, -11.28, 11.87], [-5.74, -7.05, 11.87], [-1.43, 0.0, 12.69], [-4.3, -6.11, 12.69], [-2.87, -3.06, 13.52], [-2.87, -0.95, 13.52], [-2.87, -5.16, 13.52], [-4.3, -9.17, 14.35], [-4.3, -11.27, 14.35], [-4.3, -7.07, 14.35], [-2.87, 0.0, 15.18], [-5.74, -6.11, 15.18], [-4.3, -3.06, 16.01], [-4.3, -0.95, 16.01], [-4.3, -5.16, 16.01], [-5.74, -9.17, 16.83], [-5.74, -11.27, 16.83], [-5.74, -7.07, 16.83], [-1.43, 0.0, 17.66], [-4.3, -6.11, 17.66], [-2.87, -3.06, 18.49], [-2.87, -0.95, 18.49], [-2.87, -5.16, 18.49], [-4.3, -9.17, 19.32], [-4.3, -11.27, 19.32], [-4.3, -7.07, 19.32], [-2.87, 0.0, 20.15], [-5.74, -6.11, 20.15], [-4.29, -3.06, 21.02], [-4.3, -0.97, 20.98], [-4.3, -5.16, 21.01], [-5.74, -9.18, 21.93], [-5.73, -11.27, 21.77], [-5.74, -7.08, 21.78], [-4.3, -12.17, 22.6], [-4.31, -6.2, 22.61], [-2.8, -3.09, 23.55], [-2.86, -0.93, 23.47], [-2.86, -5.25, 23.53], [-4.5, -9.19, 25.8], [-4.3, -11.12, 24.19], [-4.31, -7.33, 24.18], [-5.74, -12.06, 24.95], [-5.72, -6.44, 25.01], [-4.12, -2.88, 25.97], [-4.31, -0.48, 25.98], [-4.27, -5.71, 25.97], [-2.87, -9.17, 6.74], [-2.87, -11.28, 6.93], [-2.87, -7.07, 6.93], [-7.17, -12.01, 7.76], [-7.17, -6.33, 7.76], [-5.74, -3.06, 8.47], [-5.74, -0.93, 8.47], [-5.74, -5.18, 8.46], [-7.17, -9.17, 9.34], [-7.17, -11.27, 9.45], [-7.17, -7.07, 9.45], [-5.74, -0.02, 10.22], [-2.87, -6.09, 10.21], [-1.43, -3.06, 11.0], [-1.44, -0.97, 11.03], [-1.43, -5.14, 11.03], [-2.87, -9.17, 11.85], [-2.87, -11.28, 11.87], [-2.87, -7.05, 11.87], [-4.3, 0.0, 12.69], [-7.17, -6.11, 12.69], [-5.74, -3.06, 13.52], [-5.74, -0.95, 13.52], [-5.74, -5.16, 13.52], [-7.17, -9.17, 14.35], [-7.17, -11.27, 14.35], [-7.17, -7.07, 14.35], [-5.74, 0.0, 15.18], [-2.87, -6.11, 15.18], [-1.43, -3.06, 16.01], [-1.43, -0.95, 16.01], [-1.43, -5.16, 16.01], [-2.87, -9.17, 16.83], [-2.87, -11.27, 16.83], [-2.87, -7.07, 16.83], [-4.3, 0.0, 17.66], [-7.17, -6.11, 17.66], [-5.74, -3.06, 18.49], [-5.74, -0.95, 18.49], [-5.74, -5.16, 18.49], [-7.17, -9.17, 19.32], [-7.17, -11.27, 19.32], [-7.17, -7.07, 19.32], [-5.74, 0.0, 20.15], [-2.87, -6.11, 20.15], [-1.42, -3.06, 21.02], [-1.43, -0.97, 20.98], [-1.43, -5.15, 21.0], [-2.87, -9.18, 21.93], [-2.87, -11.27, 21.77], [-2.87, -7.08, 21.78], [-7.17, -12.18, 22.58], [-7.17, -6.19, 22.61], [-5.69, -3.09, 23.59], [-5.72, -0.92, 23.46], [-5.74, -5.26, 23.56], [-7.38, -9.33, 25.68], [-7.16, -11.11, 24.16], [-7.17, -7.26, 24.2], [-2.84, -12.05, 24.95], [-2.88, -6.43, 24.96], [-1.28, -3.26, 26.05], [-1.4, -0.48, 25.98], [-1.49, -6.17, 26.37], [-6.51, -7.07, 39.34], [-3.66, -7.1, 39.1], [-4.47, -5.86, 37.03], [-5.71, -8.29, 37.2], [-6.15, -6.76, 34.81], [-3.28, -6.76, 34.81], [-3.81, -5.28, 32.63], [-4.87, -7.7, 32.47], [-5.78, -6.49, 30.3], [-2.9, -6.45, 30.25], [-3.88, -5.2, 27.85], [-4.73, -7.67, 28.27], [-4.79, -9.51, 39.34], [-7.68, -9.54, 39.1], [-2.75, -8.31, 37.03], [-3.98, -10.73, 37.2], [-4.43, -9.2, 34.81], [-7.3, -9.2, 34.81], [-2.05, -7.66, 32.64], [-3.14, -10.15, 32.45], [-3.97, -8.89, 30.33], [-6.93, -8.9, 30.3], [-1.91, -7.57, 27.91], [-3.16, -10.07, 28.22], [-3.07, -11.96, 39.34], [-5.96, -11.98, 39.1], [-6.77, -10.75, 37.03], [-5.13, -0.95, 37.2], [-8.45, -11.65, 34.81], [-5.58, -11.65, 34.81], [-6.1, -10.08, 32.62], [-4.33, -0.34, 32.5], [-8.09, -11.44, 30.21], [-5.21, -11.32, 30.35], [-6.01, -10.03, 28.12], [-3.99, -0.13, 28.05], [-4.22, -2.18, 39.34], [-1.36, -2.21, 39.1], [-2.17, -0.97, 37.03], [-3.41, -3.4, 37.2], [-3.86, -1.87, 34.81], [-0.99, -1.87, 34.81], [-1.53, -0.32, 32.68], [-2.63, -2.84, 32.52], [-3.5, -1.52, 30.39], [-0.77, -1.59, 30.46], [-1.44, -0.29, 27.9], [-2.72, -2.81, 28.37], [-2.49, -4.62, 39.34], [-5.38, -4.65, 39.1], [-6.19, -3.42, 37.03], [-1.69, -5.84, 37.2], [-2.14, -4.31, 34.81], [-5.0, -4.31, 34.81], [-5.53, -2.8, 32.65], [-6.6, -5.25, 32.48], [-1.83, -4.07, 30.34], [-4.67, -4.02, 30.36], [-5.49, -2.54, 28.35], [-6.41, -5.1, 28.24]], "largest_force_eV_per_A": 0.071}, "notes_on_the_results": {"warnings": ["The joined cell has rearranged, moving an atom of Ag in AgAlO₂ by 1.5 Å, and another search could end elsewhere.", "The crystals have begun to react or mix, and the values include that. These atoms have lost at least half of their shortest bonds to their own crystal, and are bonded to the other: 1 Ag of AgAlO₂ (from O to Nb) and 1 Ag of AgAlO₂ (from O to Ru)."]}, "run_times": ["structure search with the learned potential PET-MAD and D3 (188 atoms): 604 s on 16 vCPUs (AMD EPYC).", "r²SCAN+rVV10 potentials and edges of a bulk crystal in our DFT code (8 atoms): 3 s on 16 vCPUs (AMD EPYC).", "HSE06 band edges of a bulk crystal in our DFT code (8 atoms): 8 s on 16 vCPUs (AMD EPYC).", "r²SCAN+rVV10 relaxation of a slab in our DFT code, 3 runs (60 to 188 atoms): 135 to 2,333 s each on 16 vCPUs (AMD EPYC, Intel Xeon).", "r²SCAN+rVV10 single point of a slab in our DFT code (188 atoms): 423 s on 60 vCPUs (AMD EPYC).", "r²SCAN+rVV10 single point of a slab in our DFT code, 2 runs (60 to 128 atoms): 74 to 595 s each on 16 vCPUs (AMD EPYC, Intel Xeon)."]}